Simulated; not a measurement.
{"film": "amorphous In–Ga–Zn oxide (In:Ga:Zn = 3:1:1)", "defect": "an oxygen vacancy", "series": "Oxygen vacancies in amorphous In–Ga–Zn oxide (In:Ga:Zn = 3:1:1), from site to site", "method": "Plane-wave PAW DFT in our DFT code, at the one k-point (¼, ¼, ¼) and at the film's own fixed lattice. r²SCAN found the structures, with the middle of a smooth cutoff at 330 eV in the searches and then at 540 eV. HSE06, DD-PBE0 and HISS are single points at those structures, at 510 eV. DD-PBE0 has 1/ε∞ = 0.26 of exact exchange, by the film's calculated ε∞, and HISS is a double range-separated hybrid. An even number of electrons was relaxed without spin, and then tested for a lower magnetic state in r²SCAN, but in the hybrids only at saddles with a narrow gap. \"HSE06, relaxed\" is no single point, but has each structure converged again in HSE06. At each charge DFT relaxed starting structures about the site, and for a full shell that stayed there a learned potential proposed more. The lowest form at the site was taken, which needn't be the lowest in the cell. Where hops were searched, it then settled, step by step, into any lower minimum that it reaches with its electrons kept, either over less than 0.2 eV or, if that minimum is no hop away, by a way no higher than its lowest hop. Values are for the settled form unless they say otherwise. A vacancy lies at that O site of the perfect film which is left over when all O are matched to those by the least movement, so it can move while trapped electrons stay on some of the same metals. An ionised one often settles at another site, and its main level then includes that move. Annealing, which wasn't done, would let an ionised one find lower sites and the glass close up further about it, and so raise its levels. A hop moves an O or H by over 1.5 Å to another site, or changes what an H is bonded to. It keeps any trapped electrons at every minimum and saddle on its way, and in r²SCAN has a barrier back of at least 0.15 eV. Its barrier is r²SCAN's highest saddle over the start, with no zero-point energy or correction for images. Where it has several, those within 0.1 eV of that one were tested too, and some lower ones, as where its prefactor is large. Its rate adds the waiting time over any of them that lengthens the wait by a quarter or more in some method. An untested one may still be the slowest. A rate is along that one way, and counts no time in any minimum but the start. A hop's end may fall further. A single hop may be undone, so these aren't the activation energies of diffusion. Climbing-image nudged elastic bands (NEBs) ran towards the likeliest neighbouring minima. A saddle was sought at each hump, and any that converged was relaxed down both sides, until saddles, or NEBs with no hump, joined the two ends, or a few rounds had run. The lowest hops found are given, with each sort of end in turn. Rates are from harmonic transition-state theory with quantum modes and no thermal expansion, times Skodje and Truhlar's tunnelling factor for a parabolic barrier. A prefactor is one saddle's rate divided by exp(−barrier/kT), so it includes the zero-point energy, which the barrier leaves out. Every method's rate has r²SCAN's prefactor, in which any other mode within 15 cm⁻¹ of zero counts as 15. The modes are the whole cell's, at the lower cutoff. Structures and charges are r²SCAN's. In, Ga and Zn count as bonded to O within 2.65, 2.35 and 2.5 Å, and to H within 2.45, 2.2 and 2.25. A bond to O is broken or made if it passes that by 0.15 Å on both sides. Coordinates are in Å from the O, the vacant site, the H or the middle of two H.", "film's_making": "The film is modelled by 8 cubic, periodic and stoichiometric cells of 168 atoms, with no surface and no hydrogen of their own. A learned potential cooled each from a melt, at 10 K/ps from 1,900 to 700 K, at no pressure. r²SCAN relaxed the cells to zero pressure, though a cube keeps a shear stress of about 1 GPa, and aged them: it put a vacancy (neutral, and +2) or a proton at each O, or a hydride beside each metal atom, relaxed, undid that and relaxed again, and kept any form that was over 0.04 eV lower with no O–O or metal–metal bond. A wider search can still find lower ones. A sputtered or ALD film isn't made so, and its structure may differ.", "known_errors": "At 34 sites r²SCAN's search was repeated with twice the effort and another seed. Of their 50 lowest barriers, 37 stayed within 0.05 eV. The rest moved by a median of 24%, and three several-fold, mostly as the defect began in another form. At the full cutoff and with opposite finite differences, 12 hops' r²SCAN prefactors moved by 0.08 of a decade (root mean square; 20%), but the harmonic approximation itself wasn't tested. Converged again in cells eight times as large, in r²SCAN at the lower cutoff, 61 barriers moved by 0.10 eV (root mean square; 12% of their mean), and most where the defect rearranges the film widely. Nine more had saddles whose filled level lay over r²SCAN's conduction edge or within 0.3 eV of it, and at least four of those ionised. Even with their electrons kept at the defect, the nine fell by 25% on average (17% in HSE06 at those structures), and two by over 75%. At the same structures, 31 r²SCAN barriers differed in VASP by 0.05 eV (root mean square; 6%). Against the RPA at the same structures, 36 barriers of defects with H were on average 12% lower in r²SCAN, and 7 to 8% in HSE06 and DD-PBE0, while HISS's scattered by 12%. For 24 of bare vacancies, the root mean square difference was 5% in HSE06 and DD-PBE0, 10% in r²SCAN and 14% in HISS. ", "lab_check": "We found no measured barrier or rate that is known to be this defect's, so these values are unchecked. Models of films' anneals and transistors' drift that were built on like calculations have missed their tests against measurements.", "cell": {"atoms": "In42 Ga14 Zn14 O98", "side_Å": 13.0, "film's_density_g/cm³": 6.27}, "site": "cell 3, site 118 (In2Zn2), an O that was chosen at random, apart from its cell's others, but its defect then led to a lower form of the cell, in which it needn't be a typical one", "charges": [{"charge": "+2", "start": {"vacant_O_site_in_the_perfect_film": {"its_metals_(and_how_many_O_each_has)": "Zn at 1.96 Å (5 O), In at 2.13 Å (5 O), In at 2.23 Å (6 O), Zn at 2.41 Å (5 O)", "Bader_charge_e": -1.29, "electron's_potential_energy_over_the_mean_at_O_eV": 0.56}}, "search": "13 relaxations at neighbouring places, 18 NEBs and 22 saddles", "hops": [{"hop": "the vacancy moves", "saddles_on_the_way": 2, "film's_change": {"furthest_move": "O by 2.48 Å", "move_over_0.5_Å": "7 O, 4 Zn and 3 In", "bonds_broken": "7 In–O and 4 Zn–O", "bonds_made": "3 In–O, 1 Ga–O and 3 Zn–O"}, "saddle": {"its_unstable_mode_moves_most": "O", "moving_O's_metals": "Ga at 1.78 Å (4 O), Zn at 1.86 Å (4 O)", "atoms_within_3.5_Å_of_the_moving_O_xyz": "O 0.00 0.00 0.00; Ga -0.39 1.66 -0.52; Zn 1.51 -1.02 -0.38; O 0.88 -2.06 1.22; O -2.20 1.12 -0.71; Zn 0.11 -0.96 2.59; O 0.70 1.79 -2.07; Zn -0.79 -2.69 0.42; O -2.50 -1.57 0.30; In -2.52 -0.70 -1.69; O 3.05 0.18 -0.83; O -1.37 0.27 2.85; In -2.90 0.36 1.37; O -0.53 3.26 0.29; Ga 2.51 1.74 -1.64", "imaginary_wavenumber_cm⁻¹": 118}, "end": {"metals_about_the_emptied_site": "InGaZn"}, "end_over_the_start_eV": {"r²SCAN": -0.06, "HSE06": 0.04, "DD-PBE0": 0.07, "HISS": 0.29, "HSE06, relaxed": 0.06}, "barrier_eV": {"r²SCAN": 0.96, "HSE06": 1.1, "DD-PBE0": 1.12, "HISS": 1.27, "HSE06, relaxed": 1.1}, "barrier's_range_across_methods": {"eV": 0.31, "percent_of_their_mean": 28}, "zero-point_change_eV": -0.04, "rates": {"100 °C": {"prefactor_THz": 40.0, "log10_of_the_rate_per_second": {"r²SCAN": 0.6, "HSE06": -1.3, "DD-PBE0": -1.5, "HISS": -3.6, "HSE06, relaxed": -1.3}, "range_in_decades": 4.2}, "250 °C": {"prefactor_THz": 38.0, "log10_of_the_rate_per_second": {"r²SCAN": 4.3, "HSE06": 2.9, "DD-PBE0": 2.8, "HISS": 1.3, "HSE06, relaxed": 3.0}, "range_in_decades": 3.0}, "400 °C": {"prefactor_THz": 37.0, "log10_of_the_rate_per_second": {"r²SCAN": 6.3, "HSE06": 5.3, "DD-PBE0": 5.2, "HISS": 4.0, "HSE06, relaxed": 5.3}, "range_in_decades": 2.3}}}, {"hop": "the vacancy moves", "saddles_on_the_way": 1, "film's_change": {"furthest_move": "O by 2.40 Å", "move_over_0.5_Å": "5 O, 1 Ga and 3 In", "bonds_broken": "4 In–O, 1 Ga–O and 1 Zn–O", "bonds_made": "4 In–O, 2 Ga–O and 1 Zn–O"}, "saddle": {"its_unstable_mode_moves_most": "O", "moving_O's_metals": "Zn at 1.84 Å (4 O), In at 2.03 Å (5 O), In at 2.65 Å (7 O)", "atoms_within_3.5_Å_of_the_moving_O_xyz": "O 0.00 0.00 0.00; Zn 0.56 -1.72 0.37; In -1.33 0.31 -1.50; O -0.92 2.31 -0.43; In -1.70 1.40 1.46; O 2.17 -0.88 1.35; Zn 2.72 0.34 0.02; O -2.80 -0.28 0.07; Ga 0.83 2.90 -0.25; O 2.15 2.11 0.74; Zn 1.34 -0.03 2.85; O 0.98 -2.66 -1.44; O -0.12 1.38 2.95; O -1.08 -1.04 -3.03", "imaginary_wavenumber_cm⁻¹": 133}, "end": {"metals_about_the_emptied_site": "In3Ga"}, "end_over_the_start_eV": {"r²SCAN": 0.41, "HSE06": 0.56, "DD-PBE0": 0.58, "HISS": 0.84, "HSE06, relaxed": 0.57}, "barrier_eV": {"r²SCAN": 1.07, "HSE06": 1.17, "DD-PBE0": 1.18, "HISS": 1.35, "HSE06, relaxed": 1.17}, "barrier's_range_across_methods": {"eV": 0.27, "percent_of_their_mean": 23}, "zero-point_change_eV": -0.05, "rates": {"100 °C": {"prefactor_THz": 660.0, "log10_of_the_rate_per_second": {"r²SCAN": 0.3, "HSE06": -1.0, "DD-PBE0": -1.1, "HISS": -3.4, "HSE06, relaxed": -1.0}, "range_in_decades": 3.7}, "250 °C": {"prefactor_THz": 600.0, "log10_of_the_rate_per_second": {"r²SCAN": 4.5, "HSE06": 3.5, "DD-PBE0": 3.4, "HISS": 1.8, "HSE06, relaxed": 3.5}, "range_in_decades": 2.6}, "400 °C": {"prefactor_THz": 580.0, "log10_of_the_rate_per_second": {"r²SCAN": 6.7, "HSE06": 6.0, "DD-PBE0": 5.9, "HISS": 4.7, "HSE06, relaxed": 6.0}, "range_in_decades": 2.0}}}, {"hop": "the vacancy moves", "saddles_on_the_way": 2, "film's_change": {"furthest_move": "O by 2.87 Å", "move_over_0.5_Å": "4 O, 2 In and 1 Zn", "bonds_broken": "4 In–O and 1 Zn–O", "bonds_made": "2 In–O and 1 Ga–O"}, "saddle": {"its_unstable_mode_moves_most": "O", "moving_O's_metals": "Zn at 1.87 Å (4 O), In at 2.08 Å (5 O), Zn at 2.19 Å (5 O)", "atoms_within_3.5_Å_of_the_moving_O_xyz": "O 0.00 0.00 0.00; Zn 0.32 1.47 1.11; In 0.65 -0.85 -1.78; Zn -1.56 -0.61 1.41; O -0.28 0.30 2.64; O -1.96 -1.84 -0.14; O 2.07 2.21 0.45; O 2.06 0.64 -2.18; O 0.74 -2.83 -1.00; O -1.07 -0.83 -3.00; Ga -2.39 -1.51 -1.85; In 1.52 -0.66 3.04; In 3.36 0.68 -0.61", "imaginary_wavenumber_cm⁻¹": 89}, "end": {"metals_about_the_emptied_site": "In4Zn"}, "end_over_the_start_eV": {"r²SCAN": 0.17, "HSE06": 0.3, "DD-PBE0": 0.32, "HISS": 0.5, "HSE06, relaxed": 0.29}, "barrier_eV": {"r²SCAN": 1.1, "HSE06": 1.16, "DD-PBE0": 1.17, "HISS": 1.29, "HSE06, relaxed": 1.14}, "barrier's_range_across_methods": {"eV": 0.19, "percent_of_their_mean": 16}, "zero-point_change_eV": -0.03, "rates": {"100 °C": {"prefactor_THz": 22.0, "log10_of_the_rate_per_second": {"r²SCAN": -1.5, "HSE06": -2.3, "DD-PBE0": -2.5, "HISS": -4.1, "HSE06, relaxed": -2.1}, "range_in_decades": 2.6}, "250 °C": {"prefactor_THz": 20.0, "log10_of_the_rate_per_second": {"r²SCAN": 2.7, "HSE06": 2.2, "DD-PBE0": 2.0, "HISS": 0.9, "HSE06, relaxed": 2.3}, "range_in_decades": 1.8}, "400 °C": {"prefactor_THz": 20.0, "log10_of_the_rate_per_second": {"r²SCAN": 5.1, "HSE06": 4.6, "DD-PBE0": 4.5, "HISS": 3.6, "HSE06, relaxed": 4.7}, "range_in_decades": 1.4}}}]}, {"charge": "0", "start": {"vacant_O_site_in_the_perfect_film": {"its_metals_(and_how_many_O_each_has)": "Zn at 1.96 Å (5 O), In at 2.13 Å (5 O), In at 2.23 Å (6 O), Zn at 2.41 Å (5 O)", "Bader_charge_e": -1.29, "electron's_potential_energy_over_the_mean_at_O_eV": 0.56}, "trapped_electrons": {"of_the_highest_filled_level": "In with 4 O has 19% (and gains 0.65 e), In with 4 O has 13% (and gains 0.35 e), Zn with 4 O has 8% (and gains 0.17 e)", "closest_of_those_metals": "In–Zn at 2.75 Å, against 3.08 in the perfect film"}}, "search": "14 relaxations at neighbouring places, 12 NEBs and 11 saddles", "ionising": "It can give electrons to the conduction band. In r²SCAN the lowest such way found has its top 0.00 eV over the start. That is only an upper bound, and has no rate, since the band lies well over its true edge at this k-point.", "hops": "None with a converged saddle and its electrons trapped all the way was found within about 3.5 eV, which doesn't show that there is none."}], "note_on_the_runs": "A run of rough relaxations has up to four, with the time of all and the steps of the longest.", "run_times": ["rough r²SCAN relaxations of a search, in our DFT code, 8 runs (167 atoms): 114 to 507 s each on 8 vCPUs (AMD EPYC).", "rough r²SCAN bands, with their saddles and descents, in our DFT code, 30 runs (167 atoms): 177 to 1,784 s each on 8 vCPUs (AMD EPYC, Intel Xeon).", "r²SCAN saddle search and single point, in our DFT code, 3 runs (167 atoms): 306 to 401 s each on 8 vCPUs (AMD EPYC).", "single points in HSE06, DD-PBE0, HISS, with the search for lower states, in our DFT code, 6 runs (167 atoms): 37 to 47 s each on one H200.", "HSE06 saddle search and single point, in our DFT code, 3 runs (167 atoms): 27 to 30 s each on one H200.", "r²SCAN relaxation and single point, in our DFT code, 4 runs (167 atoms): 240 to 361 s each on 8 vCPUs (AMD EPYC).", "HSE06 relaxation and single point, in our DFT code, 3 runs (167 atoms): 20 s each on one H200.", "the whole cell's rough r²SCAN force constants, by finite differences, in our DFT code, 4 runs (167 atoms): 157 to 208 s each on one H200."]}